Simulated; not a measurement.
{"formula": "ZnIn3AsTe4", "space_group": "P1", "property": "effective masses", "method": {"name": "r²SCAN+rVV10 without spin–orbit coupling or phonons, as the bare bands' conductivity masses, averaged over each edge's carriers at 300 K", "program": "The DFT code and BoltzTraP2 26.3.1", "known_error": "In our tests against HSE06 with spin–orbit coupling, r²SCAN's mean masses were 8% off for the electrons of 12 semiconductors and 13% off for the holes of nine, which were mostly too light."}, "notes": ["A carrier's mass is the harmonic mean over directions.", "The distance to the next band is the least at one k-point, among the states within 0.1 eV of the edge.", "Spin–orbit coupling on its heavy atoms can change the masses markedly.", "The remaining notes are on the crystal's structure and ground state.", "Without spin–orbit coupling, a narrow gap in r²SCAN+rVV10 of a compound of Sb, Te, Hg or Tl can be too wide as well as too narrow.", "With spin–orbit coupling a gap in r²SCAN+rVV10 is usually too narrow, so it needn't be nearer the real one than the gap without."], "values": {"electron_mass_mₑ": 0.11, "electron_masses_by_direction_mₑ": {"at 8° from the normal to the ab plane": 0.12, "across that direction": 0.11}, "electron_density_of_states_mass_mₑ": 0.1, "effective_density_of_conduction_states_at_300_K_per_cm3": 8.5e+17, "conduction_bottom_at": "Γ", "distance_to_the_next_conduction_band_eV": 1.84, "hole_mass_mₑ": 0.55, "hole_masses_by_direction_mₑ": {"at 11° from c": 0.43, "at 19° from the normal to the bc plane": 0.49, "at 20° from b": 0.9}, "hole_density_of_states_mass_mₑ": 1.1, "effective_density_of_valence_states_at_300_K_per_cm3": 2.9e+19, "valence_top_at": "Γ", "distance_to_the_next_valence_band_eV": 0.01}, "structure": {"cell": {"a": 6.144, "b": 7.514, "c": 7.537, "alpha": 80.52, "beta": 65.92, "gamma": 65.89}, "sites": [["Zn", "1a", 0, 0, 0], ["In", "1a", 0.2187, 0.3897, 0.1859], ["In", "1a", 0.6089, 0.192, 0.6133], ["In", "1a", 0.7928, 0.5871, 0.8097], ["As", "1a", 0.6764, 0.2766, 0.9063], ["Te", "1a", 0.085, 0.062, 0.2972], ["Te", "1a", 0.2682, 0.5254, 0.493], ["Te", "1a", 0.4283, 0.8893, 0.685], ["Te", "1a", 0.8185, 0.7157, 0.127]], "relaxed_in": "r²SCAN+rVV10", "starting_structure": "a guess, made by putting other elements into another crystal's structure, and relaxing or resizing it with learned potentials"}, "ground_state": {"method": "r²SCAN+rVV10", "program": "dft", "energy_above_hull_meV_per_atom": 1, "magnetic_order": "none"}, "run_times": {"this_property": ["r²SCAN+rVV10 single point with band energies, 5 runs (9 atoms, 36 k-points): from 19 s (bands at 106 k-points) to 30 s (bands at 305 k-points) on 16 vCPUs (AMD EPYC), summing to 2.1 min.", "BoltzTraP2, band interpolation and Boltzmann transport (9 atoms, 4 bands, 646 irreducible k-points): 9 s on 4 vCPUs (AMD EPYC).", "Together these used 34 vCPU-minutes."]}}